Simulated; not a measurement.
{"material": "Ibam Ba₂ZnSb₂(010) on R-3m BaNiF₆(10-10)", "family": "junctions of semiconductors and insulators", "design": {"substrate": "BaNiF6", "film": "Ba2ZnSb2", "fit": 1}, "method": "One abrupt interface between two stoichiometric slabs in vacuum, at 0 K, with the film strained to the substrate. Indices are on the axes of each space group's standard setting. Each crystal was relaxed beforehand in r²SCAN+rVV10 in VASP. The learned potential PET-MAD ranked its faces and endings, and with D3 chose the arrangement, and but for magnetic metals and some other magnets set the film's thinning and inner displacements and each slab's far face, which DFT holds as they are. r²SCAN+rVV10 in our DFT code (PAW, 480 eV, dipole correction) relaxed up to 6 Å on each side of the interface, and the same atoms of each slab alone, for up to three pairs of endings. The values are those of the pair with the highest work of separation less the cost of its two cuts, which is the potential's less what the bare slabs gain in DFT. Band edges are those of the unstrained bulk crystals in HSE06, plus any spin–orbit shift, lined up by the atoms' potentials in each slab's middle, and followed to the interface along any field there. The spin–orbit shifts of BaNiF₆ and Ba₂ZnSb₂ are from r²SCAN in VASP.", "check_against_measurements": {"summary": "The valence offsets were compared with published measurements on 103 pairs, whatever face was measured, and the conduction offsets on 40, many of them derived from measured gaps. They were 0.91 and 0.93 eV off (root mean square). Half of the valence offsets were within 0.38 eV, but 19 missed by over 1 eV, and the worst by 3.9 eV. Sorted afterwards, those with a face that is said to be made neutral by a partly filled plane, or with a warning of a field, did no better than predicting no change, and those with a gap of over 6 eV were about 1.2 eV off. The work and the dipole are unchecked. About a fifth of the library was added after this comparison: most of its magnets, ordered alloys and semimetals, every crystal of over 24 atoms, and those with Pr, Nd or a noble gas.", "properties": {"valence offset": {"bar": "missed, with a mean error in a change of 0.92 eV, against a bar of 0.35 and 1.76 for predicting no change", "least_change_taken_as_resolved": "0.95 eV"}, "conduction offset": {"bar": "missed, with a mean error in a change of 0.70 eV, against a bar of 0.35 and 1.42 for predicting no change", "least_change_taken_as_resolved": "0.95 eV"}}}, "known_limit": "Our DFT code often warns that a k-mesh, which is shifted off Γ, lacks the crystal's symmetry. For 107 bulk crystals with that warning, the HSE06 gaps were within 0.1 eV of VASP's. Its effect on the slabs is untested.", "warnings": ["Nothing tests how far the two crystals would react in time, or whether this interface could be grown. Other faces, endings or oxygen contents can give very different values."], "caution": "Some of these results are doubtful; see the notes after them.", "substrate": {"formula": "BaNiF6", "space_group": "R-3m", "lattice_lengths_A": [7.248, 7.248, 6.913], "face": "(10-10)", "cells_in_the_ending": 1, "outer_planes_before_relaxing": "F, F₂ at 0.7 Å, BaNi at 1.4 Å, F₃ at 2.1 Å (the cut goes through a plane of F₃, and leaves it partly filled, with F)", "on_the_relaxed_bare_face": "each element's outermost atom lies at a depth of 0.0 Å for F, 1.4 Å for Ni and 1.5 Å for Ba", "hse06_gap_eV": 3.98, "r2scan_rvv10_gap_without_spin_orbit_coupling_eV": 2.13, "spin_orbit_coupling_included": true, "bare_ionisation_energy_eV": 10.64, "bare_electron_affinity_eV": 6.66}, "film": {"formula": "Ba2ZnSb2", "space_group": "Ibam", "lattice_lengths_A": [7.205, 14.174, 6.968], "face": "(010)", "cells_in_the_ending": 1, "outer_planes_before_relaxing": "Ba₂, Sb₂ at 0.4 Å, Zn₂ at 1.9 Å", "on_the_relaxed_bare_face": "each element's outermost atom lies at a depth of 0.0 Å for Ba, 0.3 Å for Sb and 1.9 Å for Zn", "note": "The lattice lengths are the unstrained crystal's, and the bare levels the strained film's.", "hse06_gap_eV": 0.62, "r2scan_rvv10_gap_without_spin_orbit_coupling_eV": 0.56, "spin_orbit_coupling_included": true, "bare_ionisation_energy_eV": 3.02, "bare_electron_affinity_eV": 2.41}, "fit": "1 cell of Ba₂ZnSb₂(010) on 1 of BaNiF₆(10-10), with [001] along [0001], in 50.1 Å² and 112 atoms; the film is strained by +0.6% and −0.8% in the plane and +0.2% along its normal", "values": {"valence_offset_eV": 3.72, "conduction_offset_eV": 0.35, "work_of_separation_J_per_m2": 3.39, "shortest_distance_across_A": 1.94, "interface_dipole_eV": -3.91, "alignment": "staggered (type II), with the lower conduction edge in BaNiF₆ and the higher valence edge in Ba₂ZnSb₂"}, "standard_errors": {"valence_offset_eV": 0.2, "conduction_offset_eV": 0.2, "interface_dipole_eV": 0.2}, "definitions": {"valence_offset_eV": "The film's valence edge less the substrate's.", "conduction_offset_eV": "The film's conduction edge less the substrate's.", "work_of_separation_J_per_m2": "The energy to part the interface into two relaxed slabs, with the film still strained.", "shortest_distance_across_A": "The shortest distance between an atom of the substrate and one of the film.", "interface_dipole_eV": "How far joining raises the film's levels against the substrate's, from where a common vacuum level puts them.", "standard_errors": "Rough allowances for tied endings, a field in a slab, charge in r²SCAN's bands or a semimetal's gap on the k-mesh. They aren't statistical, and leave out the method's own error."}, "search": ["the learned potential PET-MAD, with D3's dispersion, relaxed 32 placings, and has a work of separation of 3.24 J/m² for this one", "BaNiF₆ ends, before relaxing and in one cell of its face, in F, F₂ at 0.7 Å, BaNi at 1.4 Å, F₃ at 2.1 Å (the cut goes through a plane of F₃, and leaves it partly filled, with F)", "Ba₂ZnSb₂ ends, before relaxing and in one cell of its face, in Ba₂, Sb₂ at 0.4 Å, Zn₂ at 1.9 Å"], "other_endings": [], "bonding": "shortest distance across 1.94 Å (Zn–F, the film's atom first); contacts within 1.17 times their covalent radii and 0.7 Å of both atoms' shortest: Zn–F 2.0 per nm² at 1.94 Å, Ba–F 25.9 per nm² at 2.49–3.16 Å", "structure": {"cell_A": [[6.913, 0.0, 0.0], [0.0, 7.248, 0.0], [0.0, 0.0, 60.48]], "symbols": "F F F Ba Ni F F F F F F Ba Ni F F F F F F Ba Ni F F F F F F Ba Ni F F F F F F Ba Ni F F F F F F Ba Ni F F F F F F Ba Ni F F F F F F Ba Ni F F F F F F Ba Ni F F F Ba Ba Sb Sb Zn Zn Sb Sb Ba Ba Ba Ba Sb Sb Zn Zn Sb Sb Ba Ba Ba Ba Sb Sb Zn Zn Sb Sb Ba Ba Ba Ba Sb Sb Zn Zn Sb Sb Ba Ba", "substrate_atoms": 72, "positions_from_the_learned_potential_A": [[4.55, 0.0, 7.03], [6.7, 1.22, 7.72], [6.72, 6.04, 7.71], [2.16, 0.0, 8.6], [5.65, 0.0, 8.41], [0.1, 3.63, 9.16], [4.6, 5.97, 9.12], [4.59, 1.27, 9.13], [2.23, 4.85, 9.78], [2.23, 2.41, 9.78], [6.69, 0.0, 9.88], [4.68, 3.63, 10.59], [1.19, 3.62, 10.55], [2.38, 7.25, 11.29], [0.16, 2.38, 11.3], [0.16, 4.86, 11.3], [4.5, 1.24, 11.99], [4.51, 6.01, 11.99], [2.29, 3.62, 11.96], [6.9, 0.0, 12.7], [3.45, 0.0, 12.72], [4.7, 3.62, 13.38], [2.4, 6.01, 13.43], [2.4, 1.24, 13.43], [6.82, 4.86, 14.09], [6.82, 2.39, 14.09], [4.52, 7.25, 14.15], [2.3, 3.62, 14.81], [5.76, 3.62, 14.81], [0.09, 7.25, 15.47], [4.7, 2.39, 15.52], [4.7, 4.86, 15.52], [2.21, 1.24, 16.19], [2.21, 6.01, 16.19], [6.82, 3.62, 16.24], [4.61, 7.25, 16.9], [1.15, 7.25, 16.9], [2.4, 3.62, 17.56], [0.09, 6.01, 17.61], [0.09, 1.24, 17.61], [4.52, 4.86, 18.28], [4.52, 2.39, 18.28], [2.21, 7.25, 18.33], [6.91, 3.62, 18.99], [3.46, 3.62, 18.99], [4.7, 7.25, 19.65], [2.4, 2.39, 19.71], [2.4, 4.86, 19.71], [6.82, 1.24, 20.37], [6.82, 6.01, 20.37], [4.52, 3.62, 20.42], [2.28, 0.04, 20.9], [5.78, 7.23, 21.08], [6.77, 3.81, 22.12], [4.67, 6.0, 22.01], [4.7, 1.15, 22.01], [1.97, 4.92, 23.23], [2.05, 2.18, 22.66], [0.05, 7.18, 22.49], [4.24, 3.55, 22.93], [0.84, 3.48, 23.55], [2.72, 0.28, 24.89], [6.46, 2.31, 24.2], [6.65, 4.91, 24.88], [4.33, 2.05, 25.46], [4.09, 5.05, 25.4], [1.76, 3.21, 25.1], [5.38, 7.13, 24.39], [2.74, 1.56, 26.19], [1.19, 0.93, 26.85], [6.34, 6.2, 27.33], [2.97, 2.83, 27.51], [2.7, 2.35, 53.45], [6.16, 6.54, 53.45], [6.16, 2.96, 53.11], [2.7, 5.94, 53.11], [4.43, 4.45, 51.54], [0.97, 4.45, 51.54], [6.16, 5.93, 50.01], [2.71, 2.96, 50.01], [2.7, 6.63, 49.62], [6.16, 2.26, 49.62], [6.16, 5.88, 46.43], [2.7, 2.99, 46.44], [2.7, 6.61, 46.08], [6.16, 2.26, 46.09], [0.97, 0.81, 44.5], [4.43, 0.82, 44.5], [2.7, 2.26, 42.92], [6.16, 6.61, 42.92], [6.15, 2.99, 42.57], [2.7, 5.88, 42.57], [2.7, 2.26, 39.34], [6.15, 6.62, 39.34], [6.16, 2.98, 38.98], [2.7, 5.89, 38.99], [4.43, 4.43, 37.4], [0.97, 4.44, 37.4], [6.15, 5.89, 35.82], [2.7, 2.99, 35.82], [2.7, 6.62, 35.47], [6.16, 2.26, 35.47], [6.14, 6.29, 32.17], [2.41, 3.12, 32.37], [2.72, 6.58, 32.09], [5.82, 2.58, 31.86], [5.97, 0.1, 28.88], [2.73, 1.1, 29.75], [0.42, 2.21, 29.5], [3.82, 6.0, 29.47], [5.48, 3.72, 26.96], [1.82, 5.59, 26.21]], "relaxed_positions_A": [[4.55, 0.0, 7.03], [6.7, 1.22, 7.72], [6.72, 6.04, 7.71], [2.16, 0.0, 8.6], [5.65, 0.0, 8.41], [0.1, 3.63, 9.16], [4.6, 5.97, 9.12], [4.59, 1.27, 9.13], [2.23, 4.85, 9.78], [2.23, 2.41, 9.78], [6.69, 0.0, 9.88], [4.68, 3.63, 10.59], [1.19, 3.62, 10.55], [2.38, 7.25, 11.29], [0.16, 2.38, 11.3], [0.16, 4.86, 11.3], [4.5, 1.24, 11.99], [4.51, 6.01, 11.99], [2.29, 3.62, 11.96], [6.9, 0.0, 12.7], [3.45, 0.0, 12.72], [4.7, 3.62, 13.38], [2.4, 6.01, 13.43], [2.4, 1.24, 13.43], [6.82, 4.86, 14.09], [6.82, 2.39, 14.09], [4.52, 7.25, 14.15], [2.3, 3.62, 14.81], [5.76, 3.62, 14.81], [0.09, 7.25, 15.47], [4.7, 2.39, 15.52], [4.7, 4.86, 15.52], [2.21, 1.24, 16.19], [2.21, 6.01, 16.19], [6.82, 3.62, 16.24], [4.61, 7.25, 16.9], [1.15, 7.25, 16.9], [2.4, 3.62, 17.56], [0.09, 6.01, 17.61], [0.09, 1.24, 17.61], [4.52, 4.86, 18.28], [4.52, 2.39, 18.28], [2.21, 7.25, 18.33], [6.91, 3.62, 18.99], [3.46, 3.62, 18.99], [4.7, 7.25, 19.65], [2.4, 2.39, 19.71], [2.4, 4.86, 19.71], [6.82, 1.24, 20.37], [6.82, 6.01, 20.37], [4.52, 3.62, 20.42], [2.26, 0.02, 20.98], [5.75, 7.22, 21.11], [6.66, 3.8, 21.94], [4.62, 6.02, 22.13], [4.69, 1.19, 22.01], [1.93, 4.98, 22.75], [2.05, 2.15, 22.58], [-0.0, 7.2, 22.51], [4.14, 3.59, 22.91], [0.83, 3.64, 23.33], [2.79, 0.33, 24.98], [6.39, 2.59, 24.16], [6.97, 5.32, 25.01], [4.16, 2.02, 26.14], [4.38, 5.01, 25.48], [1.88, 3.49, 24.8], [5.46, 7.28, 24.5], [2.37, 1.64, 26.17], [0.64, 1.03, 26.28], [6.76, 5.7, 27.86], [1.98, 3.0, 27.32], [3.01, 2.37, 53.76], [6.47, 6.55, 53.76], [6.47, 2.98, 53.42], [3.01, 5.95, 53.42], [4.74, 4.46, 51.84], [1.28, 4.46, 51.84], [6.47, 5.94, 50.32], [3.01, 2.97, 50.32], [3.01, 6.64, 49.92], [6.47, 2.27, 49.93], [6.47, 5.9, 46.74], [3.01, 3.01, 46.74], [3.01, 6.62, 46.39], [6.47, 2.28, 46.39], [1.28, 0.83, 44.81], [4.74, 0.83, 44.81], [3.01, 2.28, 43.23], [6.47, 6.63, 43.23], [6.46, 3.01, 42.88], [3.01, 5.9, 42.88], [3.01, 2.27, 39.64], [6.46, 6.63, 39.64], [6.47, 3.0, 39.29], [3.01, 5.9, 39.29], [4.74, 4.45, 37.71], [1.28, 4.45, 37.71], [6.46, 5.9, 36.13], [3.01, 3.0, 36.13], [3.01, 6.63, 35.78], [6.47, 2.27, 35.78], [6.39, 6.08, 32.53], [2.96, 2.75, 32.31], [2.96, 6.32, 32.39], [6.42, 2.43, 32.43], [5.89, -0.46, 29.2], [2.06, 0.02, 30.07], [0.21, 1.76, 29.79], [3.81, 5.34, 29.81], [6.19, 3.43, 26.61], [2.12, 5.59, 26.39]], "largest_force_eV_per_A": 0.05}, "notes_on_the_results": {"warnings": ["The slab of BaNiF₆ carries a field, by which its levels are put 0.12 eV lower at the interface than in its middle. The values are less sure for that.", "BaNiF₆'s bare levels, and so the dipole, are those of its partly filled plane, and may be far from a real surface's. So may the line-up, where the crystals hardly bond.", "In r²SCAN's narrower gaps the two crystals' bands overlap, so charge that passes between them may make the offsets too small.", "The joined cell has rearranged, moving an atom of F in BaNiF₆ by 5.5 Å and an atom of Sb in Ba₂ZnSb₂ by 3.1 Å, and another search could end elsewhere.", "The crystals have begun to react or mix, and the values include that. These atoms have lost at least half of their shortest bonds to their own crystal, and are bonded to the other: 2 F of BaNiF₆ (from Ni to Ba), 1 F of BaNiF₆ (from Ni to Zn), 1 Zn of Ba₂ZnSb₂ (from Sb to F) and 2 Ba of Ba₂ZnSb₂ (from Sb to F)."]}, "run_times": ["structure search with the learned potential PET-MAD and D3 (112 atoms): 549 s on 16 vCPUs (AMD EPYC).", "r²SCAN+rVV10 potentials and edges of a bulk crystal in our DFT code, 2 runs (8 to 10 atoms): 6 to 10 s each on 16 vCPUs (AMD EPYC).", "HSE06 band edges of a bulk crystal in our DFT code, 2 runs (8 to 10 atoms): 9 to 20 s each on 16 vCPUs (AMD EPYC).", "r²SCAN+rVV10 relaxation of a slab in our DFT code, 3 runs (40 to 112 atoms): 42 to 994 s each on 16 vCPUs (AMD EPYC).", "r²SCAN+rVV10 single point of a slab in our DFT code, 3 runs (40 to 112 atoms): 32 to 309 s each on 16 vCPUs (AMD EPYC).", "HSE06 band edges of BaNiF₆, at listed points and over the zone, in our DFT code (8 atoms): 15 s on 16 vCPUs (AMD EPYC).", "HSE06 band edges of Ba₂ZnSb₂, at listed points and over the zone, in our DFT code (10 atoms): 20 s on 16 vCPUs (AMD EPYC)."]}